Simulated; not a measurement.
{"series": "F at the grain boundaries of Ir (fcc)", "what_changes": "the boundary", "about": "These values are gathered from the members' own records, and the series may have further members that aren't given here. A pair of members is compared in the methods that have both. The methods disagree on it if two put it in opposite orders, each by more than any stated margin, and it's otherwise too close to tell if one is within that margin. Signs are counted likewise. A percentage is null where the mean size is within the margin. Agreement between methods doesn't show that they're right.", "quantities": [{"quantity": "segregation energy, in eV: the guest's lowest form at the boundary less its lowest in the bulk, so negative where it's bound", "methods_and_checks": ["r²SCAN relaxations, from a learned potential's search, with the other methods as single points on those structures, scaled to their own lattices. They're at 0 K, with one guest in a small periodic cell. In our tests on 14 cases in metals, twice the area moved the lowest segregation energy by 0.04 eV on average (6% of the mean size, and at most 0.20 eV), and the change in the work of separation by 0.05 eV on average (5% of the mean size, and at most 0.39 eV). Harder searches on other potentials found a form over 0.05 eV lower, in the bulk or at the boundary, in none of 40 random cases, and on the faces in 1 of 40. This sort missed its lab check, of segregation energies in metals. Differences between guests' enthalpies in one metal were off by 0.43 eV, or 139% of their measured size. The median of three of our higher-energy boundaries stood for a polycrystal. Ours is the lowest site's energy at 0 K, while a measurement is made hot, and averages over many sites."], "members": [{"member": "Σ3 (111)[1-10] symmetric tilt boundary", "r²SCAN": -0.3, "PBEsol": -0.3, "RPBE": -0.27}, {"member": "Σ11 (113)[1-10] symmetric tilt boundary", "r²SCAN": -1.23, "PBEsol": -1.09, "RPBE": -1.08}, {"member": "Σ3 (112)[1-10] symmetric tilt boundary", "r²SCAN": -1.45, "PBEsol": -1.34, "RPBE": -1.31}, {"member": "Σ9 (221)[1-10] symmetric tilt boundary", "r²SCAN": -1.78, "PBEsol": -1.73, "RPBE": -1.66}, {"member": "Σ5 (001) twist boundary", "r²SCAN": -1.64, "PBEsol": -1.52, "RPBE": -1.49}, {"member": "Σ7 (321)[-111] symmetric tilt boundary", "r²SCAN": -1.66, "PBEsol": -1.64, "RPBE": -1.54}, {"member": "Σ9 (114)[1-10] symmetric tilt boundary", "r²SCAN": -1.67, "PBEsol": -1.57, "RPBE": -1.54}, {"member": "Σ5 (210)[001] symmetric tilt boundary", "r²SCAN": -1.41, "PBEsol": -1.43, "RPBE": -1.34}, {"member": "Σ5 (310)[001] symmetric tilt boundary", "r²SCAN": -1.74, "PBEsol": -1.64, "RPBE": -1.65}], "agreement": {"margin": 0.05, "all methods": {"on_each_member's_sign": {"agree": 9, "disagree": 0}, "on_each_pair's_order": {"agree": 30, "disagree": 0, "too_close_to_tell": 6}}, "PBEsol against r²SCAN": {"on_each_member's_sign": {"agree": 9, "disagree": 0}, "on_each_pair's_order": {"agree": 30, "disagree": 0, "too_close_to_tell": 6}, "mean_difference": 0.0689, "mean_absolute_difference_as_percent_of_the_mean_size": 5.1, "mean_absolute_difference_in_changes_between_members_as_percent_of_their_mean_size": 15.0}, "RPBE against r²SCAN": {"on_each_member's_sign": {"agree": 9, "disagree": 0}, "on_each_pair's_order": {"agree": 31, "disagree": 0, "too_close_to_tell": 5}, "mean_difference": 0.111, "mean_absolute_difference_as_percent_of_the_mean_size": 7.8, "mean_absolute_difference_in_changes_between_members_as_percent_of_their_mean_size": 10.1}}}, {"quantity": "change in the ideal work of separation, in eV for each guest, when the boundary is parted into two free faces, with the guest in its lowest form on or just under either face", "methods_and_checks": ["r²SCAN relaxations, from a learned potential's search, with the other methods as single points on those structures, scaled to their own lattices. They're at 0 K, with one guest in a small periodic cell. In our tests on 14 cases in metals, twice the area moved the lowest segregation energy by 0.04 eV on average (6% of the mean size, and at most 0.20 eV), and the change in the work of separation by 0.05 eV on average (5% of the mean size, and at most 0.39 eV). Harder searches on other potentials found a form over 0.05 eV lower, in the bulk or at the boundary, in none of 40 random cases, and on the faces in 1 of 40. This sort passed its lab check, of the sign of a guest's effect on cohesion in metals. Most of those measurements are loose, and the size of the change is unchecked."], "members": [{"member": "Σ3 (111)[1-10] symmetric tilt boundary", "r²SCAN": -4.04, "PBEsol": -4.19, "RPBE": -4.06}, {"member": "Σ11 (113)[1-10] symmetric tilt boundary", "r²SCAN": -3.71, "PBEsol": -4.01, "RPBE": -3.75}, {"member": "Σ3 (112)[1-10] symmetric tilt boundary", "r²SCAN": -3.58, "PBEsol": -3.83, "RPBE": -3.59}, {"member": "Σ9 (221)[1-10] symmetric tilt boundary", "r²SCAN": -3.12, "PBEsol": -3.34, "RPBE": -3.26}, {"member": "Σ5 (001) twist boundary", "r²SCAN": -3.04, "PBEsol": -3.25, "RPBE": -3.02}, {"member": "Σ7 (321)[-111] symmetric tilt boundary", "r²SCAN": -3.55, "PBEsol": -3.77, "RPBE": -3.7}, {"member": "Σ9 (114)[1-10] symmetric tilt boundary", "note": "The parted cell's thin grains or its second boundary changed as it relaxed. ", "r²SCAN": -3.11, "PBEsol": -3.36, "RPBE": -3.15}, {"member": "Σ5 (210)[001] symmetric tilt boundary", "note": "A form on the faces that relaxed about 0.2 eV lower isn't counted, since in it the guest and another defect lie apart. So its faces are metastable, and the value of a guest that disturbs them is unsure by up to about 0.5 eV.", "r²SCAN": -3.74, "PBEsol": -3.91, "RPBE": -3.83}, {"member": "Σ5 (310)[001] symmetric tilt boundary", "note": "A form on the faces that relaxed about 0.1 eV lower isn't counted, since in it the guest and another defect lie apart.", "r²SCAN": -3.4, "PBEsol": -3.65, "RPBE": -3.37}], "agreement": {"margin": 0.05, "all methods": {"on_each_member's_sign": {"agree": 9, "disagree": 0}, "on_each_pair's_order": {"agree": 32, "disagree": 2, "too_close_to_tell": 2}}, "PBEsol against r²SCAN": {"on_each_member's_sign": {"agree": 9, "disagree": 0}, "on_each_pair's_order": {"agree": 33, "disagree": 0, "too_close_to_tell": 3}, "mean_difference": -0.224, "mean_absolute_difference_as_percent_of_the_mean_size": 6.5, "mean_absolute_difference_in_changes_between_members_as_percent_of_their_mean_size": 13.1}, "RPBE against r²SCAN": {"on_each_member's_sign": {"agree": 9, "disagree": 0}, "on_each_pair's_order": {"agree": 32, "disagree": 0, "too_close_to_tell": 4}, "mean_difference": -0.0489, "mean_absolute_difference_as_percent_of_the_mean_size": 1.7, "mean_absolute_difference_in_changes_between_members_as_percent_of_their_mean_size": 19.0}}}]}